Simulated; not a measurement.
{"subject": "Diffusion of Sn in place of Cu, with one Cu vacancy, along the (112)[1-10] symmetric tilt boundary of CuAl2 (θ phase)", "series": ["Vacancies, alone or with a guest, diffusing along the (112)[1-10] symmetric tilt boundary of CuAl2 (θ phase), in which the moving element changes", "Diffusion of Sn in place of Cu, with one Cu vacancy, along grain boundaries of CuAl2 (θ phase), in which the boundary changes"], "method": "Plane-wave PAW r²SCAN, at a cutoff of 450 eV, with no spin–orbit coupling, zero-point energy, tunnelling or entropy. The periodic cell has 138 sites and one defect, 9.8 Å from its images. Its size is fixed, as are the atoms at its second boundary, 12.1 Å away. The perfect crystal's cell has 96 sites, and meshes that are about as dense. A learned potential proposed the defect's forms and the hops between them, some of several atoms at once, within about 4.5 Å of the boundary. An optimiser of ours then relaxed on r²SCAN's forces the forms that might be lowest, and the forms and saddles of the lowest routes, aiming at 0.03 eV/Å, on 6 k-points and with a Gaussian smearing of 0.25 eV. Those runs had no spin. It passed by those of the host's hops that the potential, corrected by the case's DFT results, put about 0.3 eV or more under their route's top. For some lesser hop it found only a path that stays under the route's top, and no saddle. Hops in which atoms pass from site to site in a ring round the cell, or that take an antisite about half its width from the rest of the defect, were left out. Each relaxed hop was traced from end to end, in steps that move no atom by more than about 1 Å, so a short one may have no points but its ends and its top. No frequencies were calculated. Each energy is a single point on 31 k-points, with a search for lower electronic states, extrapolated from a smearing of 0.15 eV. There the program solves a few k-points and interpolates to the rest, and the search's trials take a coarser mesh. The other methods are such single points on r²SCAN's deciding structures, on 31 k-points, scaled to their own volume of CuAl2: PBEsol (360 eV, lengths × 1.0011) and RPBE (360 eV, lengths × 1.0199). Lengths, charges and moments are r²SCAN's. A route is a chain of hops that carries Sn on without end, at least partly along the named direction, and its migration barrier is its highest point over that defect's lowest form. A guest and its vacancy or extra atom travel together, within about half the cell's width, so routes on which they part are left out. Of the host's atoms only Cu was sent from site to site, so forms and routes with antisites weren't sought, though any that turned up count. They could raise or lower the barrier. Each migration barrier counts from the lowest state in its own cell, so where the boundary binds the mover it can have a higher one than the crystal and still carry more.", "known_errors": "In random cases without a gap, a second search, twice as hard and on another potential, changed the easiest direction's value by 0.03 eV on average (2% of the mean value), and by over 0.1 eV in 4 of 32, and the other direction's by 0.02 eV on average (1% of the mean value), and by over 0.1 eV in 3 of 32. In tests, mostly of metals' grain boundaries, a new search in a cell of about twice the area changed the easiest direction's value by 0.15 eV on average (8% of the mean value), and by over 0.1 eV in 7 of 12, and the other direction's by 0.13 eV on average (6% of the mean value), and by over 0.1 eV in 3 of 11. One ordered boundary or interface at 0 K isn't a real one, which is more disordered and has many routes. ", "lab_check": "Too few measurements could be compared to pass or fail our migration barriers in conducting compounds. The mean error of r²SCAN was 1.56 eV for 3 loosely measured activation energies of guests in films of TiN (205% of their size, with all of ours too high). Such measurements disagree widely, and a film may have open gaps between its grains.", "clean_boundary": {"method": "r²SCAN", "crystal": "θ phase", "disorientation_deg": 59.03, "energy_J_m2": 0.232, "excess_volume_A": 0.06, "roomiest_hole_radius_A": 2.33, "roomiest_hole_radius_in_the_bulk_A": 1.85, "repeat_in_coincidence_cells": 2, "found_by": "A search of 14,672 trials on interatomic potentials, ranked by the learned PET-MAD, varied the grains' slide, the boundary's number of atoms and its repeat, at the crystal's composition. r²SCAN relaxed the lowest candidates, and this is the lowest of those that ended soundly, or the simplest that ties with it."}, "doubts": ["At the boundary a lone Cu vacancy's lowest route passes through antisites in r²SCAN. Those weren't sought systematically beside the guest, so the guest's barrier may be too high, and its values don't compare with that vacancy's.", "Some of these results are doubtful; see the notes after them."], "in_the_perfect_crystal": [{"defect": "Sn in place of Cu, with one Cu vacancy", "searched": {"PET-MAD": {"starts": 111, "forms": 47, "paths": 203}, "r²SCAN": {"forms": 12, "paths": 8, "further_tops_looked_at": 1}}, "forms": [{"form": "A", "Sn": {"neighbours_A": {"Cu": [2.55, 2.73], "Al": [2.8, 2.82, 2.83, 2.89, 3.03, 3.11, 3.14, 3.15, 3.18]}, "next_atom_beyond_those_A": 3.38, "Voronoi_volume_A3": 18.3, "from_the_nearest_Cu_site_A": 2.28, "Bader_charge_e": -0.61}, "antisites": ["Al on Cu, 4.9 Å from the empty site", "Sn on Al, 2.6 Å from the empty site"], "element_of_the_empty_site": "Cu", "emptiest_Cu_site_before_it_was_emptied": {"neighbours_A": {"Cu": [2.4, 2.4], "Al": [2.56, 2.56, 2.56, 2.56, 2.56, 2.56, 2.56, 2.56]}, "next_atom_beyond_those_A": 4.24, "Voronoi_volume_A3": 12.1}, "nearest_atom_to_that_site_now_A": 0.03, "Sn_to_that_A": 2.85, "host_atoms_well_off_their_sites": 1, "over_the_lowest_form_eV": {"r²SCAN": 0.0}}, {"form": "B", "Sn": {"neighbours_A": {"Cu": [2.57, 2.66, 2.72], "Al": [2.78, 2.85, 2.99, 2.99, 3.12, 3.12, 3.16, 3.17, 3.21, 3.28, 3.35]}, "next_atom_beyond_those_A": 4.02, "Voronoi_volume_A3": 17.8, "from_the_nearest_Cu_site_A": 2.41, "Bader_charge_e": -0.47}, "antisites": ["Al on Cu, 6.5 Å from the empty site", "Sn on Al, 2.6 Å from the empty site"], "element_of_the_empty_site": "Cu", "emptiest_Cu_site_before_it_was_emptied": {"neighbours_A": {"Cu": [2.4, 2.4], "Al": [2.56, 2.56, 2.56, 2.56, 2.56, 2.56, 2.56, 2.56]}, "next_atom_beyond_those_A": 4.24, "Voronoi_volume_A3": 12.1}, "nearest_atom_to_that_site_now_A": 0.02, "Sn_to_that_A": 4.33, "host_atoms_well_off_their_sites": 1, "over_the_lowest_form_eV": {"r²SCAN": 0.06}}, {"form": "C", "Sn": {"neighbours_A": {"Cu": [2.62, 2.69], "Al": [2.67, 2.77, 2.87, 2.98, 3.01, 3.13, 3.18, 3.21, 3.23, 3.28, 3.33, 3.38]}, "next_atom_beyond_those_A": 4.1, "Voronoi_volume_A3": 18.1, "from_the_nearest_Cu_site_A": 2.51}, "antisites": ["Al on Cu, 2.4 Å from the empty site", "Sn on Al, 2.6 Å from the empty site"], "element_of_the_empty_site": "Cu", "emptiest_Cu_site_before_it_was_emptied": {"neighbours_A": {"Cu": [2.4, 2.4], "Al": [2.56, 2.56, 2.56, 2.56, 2.56, 2.56, 2.56, 2.56]}, "next_atom_beyond_those_A": 4.24, "Voronoi_volume_A3": 12.1}, "nearest_atom_to_that_site_now_A": 2.27, "Sn_to_that_A": 2.51, "host_atoms_well_off_their_sites": 1, "over_the_lowest_form_eV": {"r²SCAN": 0.08}}, {"form": "D", "Sn": {"neighbours_A": {"Cu": [2.59, 2.64, 2.77], "Al": [2.71, 2.76, 3.03, 3.07, 3.09, 3.12, 3.13, 3.15]}, "next_atom_beyond_those_A": 3.37, "Voronoi_volume_A3": 18.4, "from_the_nearest_Cu_site_A": 2.48}, "antisites": ["Al on Cu, 2.6 Å from the empty site", "Al on Cu, 4.2 Å from the empty site", "Sn on Al, 3.1 Å from the empty site"], "element_of_the_empty_site": "Al", "emptiest_Cu_site_before_it_was_emptied": {"neighbours_A": {"Cu": [2.4, 2.4], "Al": [2.56, 2.56, 2.56, 2.56, 2.56, 2.56, 2.56, 2.56]}, "next_atom_beyond_those_A": 4.24, "Voronoi_volume_A3": 12.1}, "nearest_atom_to_that_site_now_A": 0.03, "Sn_to_that_A": 2.72, "host_atoms_well_off_their_sites": 2, "over_the_lowest_form_eV": {"r²SCAN": 0.87}}], "main_hops": [{"hop": 1, "between_forms": ["one that isn't listed", "one that isn't listed"], "atoms_that_move_A": [["Cu", 2.3]], "Cu_at_the_top": {"neighbours_A": {"Al": [2.39, 2.39, 2.41, 2.43]}, "next_atom_beyond_those_A": 3.06, "Voronoi_volume_A3": 15.7}, "top_over_the_lowest_form_eV": {"r²SCAN": 1.24}}, {"hop": 2, "between_forms": ["D", "D"], "atoms_that_move_A": [["Sn", 2.63]], "Sn_at_the_top": {"neighbours_A": {"Cu": [2.45, 3.2, 3.22], "Al": [2.71, 2.72, 2.88, 2.89, 2.93, 2.94]}, "next_atom_beyond_those_A": 3.7, "Voronoi_volume_A3": 20.7, "Bader_charge_e": -0.65}, "top_over_its_two_ends_eV": {"r²SCAN": [0.46, 0.46]}, "top_over_the_lowest_form_eV": {"r²SCAN": 1.33}}], "lowest_route_in_any_direction": {"hops_in_a_repeat": 20, "repeat_A": 4.8, "highest_hop": 2, "migration_barrier_eV": {"r²SCAN": 1.33, "PBEsol": 1.45, "RPBE": 1.18}}}], "at_the_boundary": [{"defect": "Sn in place of Cu, with one Cu vacancy", "searched": {"PET-MAD": {"starts": 716, "forms": 612, "paths": 347}, "r²SCAN": {"forms": 27, "paths": 16, "further_tops_looked_at": 9}}, "forms": [{"form": "A", "Sn": {"height_A": 0.84, "neighbours_A": {"Cu": [2.6, 2.71, 3.05], "Al": [2.75, 2.96, 3.0, 3.1, 3.11, 3.21, 3.24, 3.27, 3.29, 3.29, 3.34]}, "next_atom_beyond_those_A": 3.88, "Voronoi_volume_A3": 19.2, "from_the_nearest_Cu_site_A": 2.45}, "antisites": ["Sn on Al, 3.4 Å from the empty site"], "atoms_between_sites": ["Al", "Al", "Al", "Al"], "element_of_the_empty_site": "Cu", "emptiest_Cu_site_before_it_was_emptied": {"height_A": 0.07, "neighbours_A": {"Al": [2.41, 2.54, 2.56, 2.61, 2.66, 2.69, 2.83, 2.87, 2.92], "Cu": [2.5, 2.89]}, "next_atom_beyond_those_A": 3.44, "Voronoi_volume_A3": 13.9}, "nearest_atom_to_that_site_now_A": 1.49, "Sn_to_that_A": 3.38, "host_atoms_well_off_their_sites": 4, "over_the_lowest_form_eV": {"r²SCAN": 0.0}}, {"form": "B", "Sn": {"height_A": 0.91, "neighbours_A": {"Cu": [2.54, 2.84], "Al": [2.75, 2.8, 3.02, 3.07, 3.1, 3.1, 3.16, 3.25]}, "next_atom_beyond_those_A": 3.31, "Voronoi_volume_A3": 19.6, "from_the_nearest_Cu_site_A": 2.16}, "antisites": ["Al on Cu, 4.9 Å from the empty site", "Sn on Al, 2.6 Å from the empty site"], "element_of_the_empty_site": "Cu", "emptiest_Cu_site_before_it_was_emptied": {"height_A": 1.85, "neighbours_A": {"Al": [2.49, 2.52, 2.52, 2.56, 2.56, 2.61, 2.68, 2.76, 2.94], "Cu": [2.53, 2.72]}, "next_atom_beyond_those_A": 3.91, "Voronoi_volume_A3": 13.0}, "nearest_atom_to_that_site_now_A": 0.03, "Sn_to_that_A": 2.81, "host_atoms_well_off_their_sites": 1, "over_the_lowest_form_eV": {"r²SCAN": 0.07}}, {"form": "C", "Sn": {"height_A": 1.76, "neighbours_A": {"Cu": [2.65, 3.0], "Al": [2.71, 2.75, 2.77, 2.85, 2.88, 2.9, 2.93, 2.97, 3.15]}, "next_atom_beyond_those_A": 3.71, "Voronoi_volume_A3": 17.5, "from_the_nearest_Cu_site_A": 0.29}, "emptiest_Cu_site_before_it_was_emptied": {"height_A": 0.21, "neighbours_A": {"Al": [2.39, 2.44, 2.45, 2.52, 2.56, 2.6, 2.69], "Cu": [2.52, 2.74, 2.98]}, "next_atom_beyond_those_A": 3.19, "Voronoi_volume_A3": 13.1}, "nearest_atom_to_that_site_now_A": 1.82, "Sn_to_that_A": 4.63, "over_the_lowest_form_eV": {"r²SCAN": 0.59}}, {"form": "D", "Sn": {"height_A": 0.31, "neighbours_A": {"Cu": [2.65, 2.81], "Al": [2.87, 2.88, 2.93, 2.98, 2.99, 3.02, 3.07, 3.31]}, "next_atom_beyond_those_A": 3.64, "Voronoi_volume_A3": 20.0, "from_the_nearest_Cu_site_A": 2.02}, "antisites": ["Al on Cu, 4.9 Å from the empty site", "Sn on Al, 2.5 Å from the empty site"], "atoms_between_sites": ["Cu"], "element_of_the_empty_site": "Cu", "emptiest_Cu_site_before_it_was_emptied": {"height_A": 0.21, "neighbours_A": {"Al": [2.39, 2.44, 2.45, 2.52, 2.56, 2.6, 2.69], "Cu": [2.52, 2.74, 2.98]}, "next_atom_beyond_those_A": 3.19, "Voronoi_volume_A3": 13.1}, "nearest_atom_to_that_site_now_A": 0.46, "Sn_to_that_A": 4.24, "host_atoms_well_off_their_sites": 2, "over_the_lowest_form_eV": {"r²SCAN": 0.95}}, {"form": "E", "Sn": {"height_A": 0.02, "neighbours_A": {"Cu": [2.66, 2.72], "Al": [2.89, 2.91, 2.97, 2.99, 3.0, 3.01, 3.03, 3.26, 3.28]}, "next_atom_beyond_those_A": 3.48, "Voronoi_volume_A3": 19.5, "from_the_nearest_Cu_site_A": 1.97}, "antisites": ["Al on Cu, 2.7 Å from the empty site", "Sn on Al, 2.4 Å from the empty site"], "element_of_the_empty_site": "Cu", "emptiest_Cu_site_before_it_was_emptied": {"height_A": 0.21, "neighbours_A": {"Al": [2.39, 2.44, 2.45, 2.52, 2.56, 2.6, 2.69], "Cu": [2.52, 2.74, 2.98]}, "next_atom_beyond_those_A": 3.19, "Voronoi_volume_A3": 13.1}, "nearest_atom_to_that_site_now_A": 0.31, "Sn_to_that_A": 3.55, "host_atoms_well_off_their_sites": 1, "over_the_lowest_form_eV": {"r²SCAN": 0.98}}, {"form": "F", "Sn": {"height_A": 2.29, "neighbours_A": {"Cu": [2.62, 2.74, 2.84, 2.85], "Al": [2.65, 2.74, 2.75, 2.79, 2.9, 2.98, 3.17]}, "next_atom_beyond_those_A": 3.59, "Voronoi_volume_A3": 16.9, "from_the_nearest_Cu_site_A": 2.49}, "emptiest_Cu_site_before_it_was_emptied": {"height_A": 1.85, "neighbours_A": {"Al": [2.49, 2.52, 2.52, 2.56, 2.56, 2.61, 2.68, 2.76, 2.94], "Cu": [2.53, 2.72]}, "next_atom_beyond_those_A": 3.91, "Voronoi_volume_A3": 13.0}, "nearest_atom_to_that_site_now_A": 2.2, "Sn_to_that_A": 2.67, "host_atoms_well_off_their_sites": 2, "over_the_lowest_form_eV": {"r²SCAN": 1.95}}], "main_hops": [{"hop": 1, "between_forms": ["C", "F"], "atoms_that_move_A": [["Sn", 2.95], ["Al", 1.23], ["Al", 1.19], ["Al", 0.99], ["Al", 0.91], ["Al", 0.86]], "Sn_at_the_top": {"height_A": 1.84, "neighbours_A": {"Cu": [2.49, 2.7, 2.74], "Al": [2.6, 2.68, 2.71, 2.94]}, "next_atom_beyond_those_A": 3.24, "Voronoi_volume_A3": 18.2}, "top_over_its_two_ends_eV": {"r²SCAN": [1.56, 0.2]}, "top_over_the_lowest_form_eV": {"r²SCAN": 2.16}}, {"hop": 2, "between_forms": ["D", "E"], "atoms_that_move_A": [["Cu", 4.22], ["Cu", 1.1], ["Sn", 0.82]], "Sn_at_the_top": {"height_A": 0.22, "neighbours_A": {"Cu": [2.54, 2.71], "Al": [2.89, 2.89, 2.91, 2.96, 3.05, 3.08, 3.13]}, "next_atom_beyond_those_A": 3.3, "Voronoi_volume_A3": 19.7}, "top_over_its_two_ends_eV": {"r²SCAN": [1.33, 1.3]}, "top_over_the_lowest_form_eV": {"r²SCAN": 2.28}}], "lowest_route_along_[1-10]": {"hops_in_a_repeat": 25, "repeat_A": {"[1-10]": 8.49, "[11-1]": 4.88}, "highest_hop": 2, "migration_barrier_eV": {"r²SCAN": 2.28, "PBEsol": 2.26, "RPBE": 1.97}}, "lowest_route_along_[11-1]": {"hops_in_a_repeat": 25, "repeat_A": {"[1-10]": 8.49, "[11-1]": 4.88}, "highest_hop": 2, "migration_barrier_eV": {"r²SCAN": 2.28, "PBEsol": 2.26, "RPBE": 1.97}}}], "result": {"in the perfect crystal": {"migration_barrier_eV": {"r²SCAN": 1.33, "PBEsol": 1.45, "RPBE": 1.18}}, "along [1-10]": {"migration_barrier_eV": {"r²SCAN": 2.28, "PBEsol": 2.26, "RPBE": 1.97}}, "along [11-1]": {"migration_barrier_eV": {"r²SCAN": 2.28, "PBEsol": 2.26, "RPBE": 1.97}}, "segregation_energy_eV_negative_if_bound": {"r²SCAN": -0.82, "PBEsol": -0.81, "RPBE": -0.66}, "easiest_top_over_the_lowest_state_in_the_perfect_crystal_eV": {"r²SCAN": 1.46, "PBEsol": 1.45, "RPBE": 1.31}, "easiest_direction_less_the_perfect_crystal_eV": {"r²SCAN": 0.95, "PBEsol": 0.81, "RPBE": 0.79}, "agreement": "The methods agree on the sign. In r²SCAN, PBEsol and RPBE the migration barrier is higher along the boundary. They span 0.16 eV, or 17% of the largest.", "with_the_segregation_energy_counted": {"about": "That difference plus the segregation energy is the change in the activation energy of the flux that this defect carries, while it's dilute and in equilibrium with the perfect crystal. A strongly bound one soon fills its sites, and then gains less. Another defect may carry more.", "easiest_direction_less_the_perfect_crystal_eV": {"r²SCAN": 0.13, "PBEsol": 0.0, "RPBE": 0.13}, "agreement": "In r²SCAN and RPBE that flux has a higher activation energy along the boundary. In PBEsol the difference is within 0.05 eV of zero. They span 0.13 eV, or 100% of the largest."}, "log10_rates": {"about": "The common logarithm of (kT/h) exp(−E/kT), per second, with that migration barrier as E. The prefactor is assumed, and entropies and correlation are left out, so it may be off by a few powers of ten. It's for a defect that is already there.", "at_100_C": {"easiest direction": {"r²SCAN": -17.9, "PBEsol": -17.6, "RPBE": -13.7, "spread": 4.2}, "perfect crystal": {"r²SCAN": -5.1, "PBEsol": -6.7, "RPBE": -3.0, "spread": 3.7}}, "at_400_C": {"easiest direction": {"r²SCAN": -3.9, "PBEsol": -3.8, "RPBE": -1.6, "spread": 2.3}, "perfect crystal": {"r²SCAN": 3.2, "PBEsol": 2.3, "RPBE": 4.3, "spread": 2.0}}}}, "structures": {"of": "Sn in place of Cu, with one Cu vacancy, at the boundary, relaxed in r²SCAN", "cell_A": [[8.4873, 4.8752, 0.0], [0.0, 9.7504, 0.0], [0.0, 0.0, 24.1337]], "boundary_at_z_A": 12.07, "symbols": "Al Al Al Al Al Al Al Al Al Al Al Al Al Al Al Cu Cu Cu Cu Cu Cu Cu Cu Cu Cu Cu Al Al Al Al Al Al Al Al Al Al Al Al Al Al Al Al Al Al Al Al Al Al Al Al Al Al Al Al Al Al Al Al Al Al Al Al Al Al Al Al Al Al Al Al Al Al Al Al Al Al Al Al Al Al Al Al Al Al Al Al Al Al Al Al Al Al Al Al Al Al Al Al Al Al Al Al Al Cu Cu Cu Cu Cu Cu Cu Cu Cu Cu Cu Cu Cu Cu Cu Cu Cu Cu Cu Cu Cu Cu Cu Cu Cu Cu Cu Cu Cu Cu Cu Cu Cu Sn", "lowest_form_A": [[5.26, 6.21, 0.24], [5.37, 11.35, 0.3], [1.02, 3.48, 0.87], [1.04, 8.43, 1.06], [6.68, 4.68, 1.79], [3.84, 9.62, 1.83], [6.82, 9.65, 1.85], [3.94, 4.65, 1.85], [4.6, 9.84, 22.17], [7.44, 8.48, 22.81], [7.35, 13.24, 23.09], [3.24, 3.05, 23.46], [3.14, 7.98, 23.46], [8.26, 5.86, 23.91], [8.46, 10.73, 23.94], [2.21, 10.49, 0.03], [5.4, 8.66, 0.21], [7.33, 7.24, 1.54], [7.44, 12.09, 1.56], [3.24, 7.19, 1.64], [3.24, 2.31, 1.65], [5.28, 12.27, 22.18], [5.28, 7.36, 22.19], [1.08, 7.25, 22.24], [1.07, 2.35, 22.29], [2.49, 5.52, 24.07], [1.13, 5.88, 2.39], [1.08, 1.1, 2.4], [5.35, 12.14, 3.08], [5.32, 7.31, 3.09], [8.25, 13.34, 3.77], [8.25, 8.44, 3.79], [2.42, 3.55, 3.82], [2.43, 8.43, 3.82], [5.35, 4.75, 4.45], [5.35, 9.63, 4.46], [1.09, 1.25, 5.21], [1.11, 6.12, 5.22], [6.7, 7.3, 5.86], [6.71, 12.18, 5.87], [4.0, 7.28, 5.87], [4.01, 2.42, 5.88], [1.1, 8.46, 6.51], [1.11, 3.59, 6.53], [5.37, 4.94, 7.27], [5.36, 9.83, 7.28], [8.24, 11.01, 7.96], [8.26, 6.14, 7.93], [2.46, 11.02, 7.94], [2.44, 6.13, 7.95], [5.37, 7.3, 8.61], [5.37, 12.18, 8.64], [1.12, 8.58, 9.29], [1.1, 3.84, 9.34], [6.68, 9.88, 9.96], [6.75, 5.0, 9.92], [4.01, 9.86, 9.94], [4.08, 5.06, 9.93], [1.12, 6.22, 10.86], [1.11, 1.26, 10.53], [5.4, 12.94, 11.41], [5.36, 7.92, 11.37], [0.04, 8.78, 11.83], [2.45, 3.98, 11.81], [2.78, 8.64, 12.11], [3.29, 1.54, 12.39], [7.37, 11.18, 12.74], [1.82, 9.95, 14.14], [4.9, 9.7, 13.69], [4.62, 4.81, 13.76], [1.76, 5.09, 14.04], [-0.2, 3.94, 11.94], [7.43, 8.8, 14.55], [7.39, 13.38, 14.53], [3.16, 2.42, 15.22], [3.13, 7.32, 15.14], [0.15, 1.31, 15.96], [0.2, 6.18, 15.94], [6.03, 11.01, 15.9], [5.98, 6.12, 15.88], [3.15, 9.82, 16.57], [3.14, 4.99, 16.55], [7.36, 13.38, 17.33], [7.37, 8.49, 17.32], [1.79, 7.33, 17.97], [1.79, 2.44, 17.97], [4.49, 7.33, 17.96], [4.49, 12.21, 17.97], [7.37, 6.15, 18.61], [7.38, 11.02, 18.61], [3.13, 9.7, 19.38], [3.14, 4.83, 19.38], [0.21, 3.59, 20.01], [0.22, 8.48, 20.02], [6.03, 3.66, 20.05], [6.02, 8.54, 20.06], [3.14, 7.36, 20.7], [3.13, 2.48, 20.7], [7.37, 5.94, 21.38], [7.39, 10.93, 21.4], [1.72, 4.74, 21.92], [1.75, 9.65, 21.94], [4.55, 4.92, 22.08], [7.45, 6.05, 3.74], [7.49, 10.94, 3.8], [3.23, 6.02, 3.8], [3.22, 10.92, 3.82], [7.48, 4.86, 5.85], [7.48, 9.74, 5.86], [3.22, 9.73, 5.88], [3.23, 4.85, 5.88], [7.48, 13.42, 7.95], [7.48, 8.56, 7.96], [3.24, 8.55, 7.95], [3.23, 3.68, 7.97], [3.28, 2.49, 10.1], [3.26, 7.38, 10.08], [7.46, 7.38, 10.12], [7.46, 12.22, 10.17], [3.24, 6.25, 12.36], [1.07, 7.44, 13.6], [1.18, 2.59, 13.59], [5.18, 7.27, 13.7], [5.28, 12.14, 13.69], [0.99, 8.54, 15.89], [1.02, 3.66, 15.88], [5.26, 8.54, 15.84], [5.25, 3.66, 15.85], [1.01, 9.75, 17.96], [1.02, 4.88, 17.96], [5.24, 4.88, 17.96], [5.25, 9.76, 17.97], [1.0, 1.22, 20.04], [1.0, 6.09, 20.03], [5.26, 6.12, 20.05], [5.26, 10.98, 20.07], [7.4, 6.16, 12.91]], "top_of_the_easiest_route_A": [[5.26, 6.21, 0.24], [5.37, 11.35, 0.3], [1.02, 3.48, 0.87], [1.04, 8.43, 1.06], [6.68, 4.68, 1.79], [3.84, 9.62, 1.83], [6.82, 9.65, 1.85], [3.94, 4.65, 1.85], [4.6, 9.84, 22.17], [7.44, 8.48, 22.81], [7.35, 13.24, 23.09], [3.24, 3.05, 23.46], [3.14, 7.98, 23.46], [8.26, 5.86, 23.91], [8.46, 10.73, 23.94], [2.21, 10.49, 0.03], [5.4, 8.66, 0.21], [7.33, 7.24, 1.54], [7.44, 12.09, 1.56], [3.24, 7.19, 1.64], [3.24, 2.31, 1.65], [5.28, 12.27, 22.18], [5.28, 7.36, 22.19], [1.08, 7.25, 22.24], [1.07, 2.35, 22.29], [2.49, 5.52, 24.07], [1.15, 5.86, 2.37], [1.1, 1.1, 2.4], [5.36, 12.13, 3.06], [5.34, 7.29, 3.07], [8.29, 13.33, 3.75], [8.29, 8.42, 3.74], [2.45, 3.53, 3.82], [2.46, 8.41, 3.82], [5.4, 4.73, 4.44], [5.39, 9.62, 4.42], [1.14, 1.22, 5.19], [1.17, 6.09, 5.18], [6.77, 7.26, 5.83], [6.75, 12.18, 5.84], [4.1, 7.27, 5.83], [4.09, 2.38, 5.86], [1.19, 8.45, 6.5], [1.18, 3.56, 6.5], [5.45, 4.86, 7.28], [5.45, 9.82, 7.26], [8.34, 10.98, 7.69], [8.34, 6.13, 7.86], [2.56, 10.99, 7.9], [2.63, 6.07, 7.86], [5.47, 7.23, 8.54], [5.5, 12.15, 8.65], [1.27, 9.05, 9.28], [1.19, 3.62, 9.31], [7.05, 10.01, 9.91], [6.84, 4.94, 9.86], [4.21, 9.79, 9.87], [4.1, 4.78, 10.03], [1.06, 6.38, 9.92], [1.17, 1.47, 11.2], [5.4, 11.77, 11.38], [5.5, 6.87, 11.31], [3.33, 8.67, 12.15], [-0.24, 3.79, 12.02], [2.94, 6.07, 12.12], [3.11, 3.25, 12.38], [7.13, 10.97, 13.56], [7.3, 6.17, 13.31], [1.67, 9.87, 13.86], [4.41, 5.05, 14.07], [1.53, 4.94, 13.98], [4.45, 10.03, 14.03], [7.23, 8.54, 14.63], [7.24, 13.56, 14.6], [3.04, 2.5, 15.2], [2.97, 7.37, 15.1], [0.17, 1.27, 15.88], [0.16, 6.2, 15.94], [5.95, 11.12, 16.02], [5.95, 6.23, 15.95], [3.04, 9.87, 16.56], [3.03, 5.05, 16.59], [7.3, 13.42, 17.35], [7.28, 8.52, 17.37], [1.7, 7.35, 17.94], [1.71, 2.45, 17.97], [4.39, 7.38, 18.01], [4.38, 12.26, 18.05], [7.33, 6.18, 18.63], [7.34, 11.05, 18.63], [3.08, 9.73, 19.39], [3.08, 4.85, 19.42], [0.17, 3.61, 20.04], [0.18, 8.49, 20.04], [6.01, 3.68, 20.07], [6.0, 8.56, 20.08], [3.1, 7.4, 20.7], [3.1, 2.49, 20.71], [7.35, 5.93, 21.4], [7.38, 10.92, 21.42], [1.71, 4.74, 21.92], [1.75, 9.66, 21.93], [4.52, 4.93, 22.09], [7.48, 6.04, 3.72], [7.53, 10.94, 3.78], [3.26, 6.0, 3.8], [3.25, 10.9, 3.81], [7.53, 4.83, 5.83], [7.52, 9.67, 5.8], [3.3, 9.71, 5.85], [3.3, 4.79, 5.87], [7.62, 13.36, 7.97], [7.56, 8.53, 7.92], [3.35, 8.51, 7.91], [3.31, 3.61, 7.97], [3.26, 2.36, 10.11], [3.36, 7.33, 10.03], [7.57, 7.36, 10.06], [8.99, 10.96, 12.12], [5.81, 9.32, 11.97], [5.93, 4.43, 12.08], [0.98, 2.48, 13.66], [5.06, 7.46, 13.68], [5.13, 12.41, 13.76], [0.92, 8.57, 15.81], [0.9, 3.67, 15.92], [5.12, 8.6, 15.94], [5.14, 3.74, 16.0], [0.94, 9.77, 17.94], [0.95, 4.89, 17.98], [5.18, 4.95, 18.03], [5.18, 9.81, 18.02], [0.96, 1.23, 20.04], [0.97, 6.12, 20.03], [5.22, 6.16, 20.08], [5.23, 11.01, 20.09], [8.52, 3.69, 11.84]]}, "notes_on_the_results": {"doubts": ["For Sn in place of Cu, with one Cu vacancy, at the boundary: its lowest form has an atom on another element's site, and might come apart. Such forms weren't sought systematically, so other cells may have one that was missed. In r²SCAN, at the relaxations' settings, it lies 0.55 eV under the lowest relaxed form with none, from which its barriers would be that much lower. The relaxed hops of its routes don't pass that form, so its barriers assume equilibrium between the forms, and leaving it may take more.", "For Sn in place of Cu, with one Cu vacancy, at the boundary: its route along [1-10] passes a form with an atom on another element's site, and such routes weren't sought systematically.", "For Sn in place of Cu, with one Cu vacancy, at the boundary: its route along [11-1] passes a form with an atom on another element's site, and such routes weren't sought systematically.", "For Sn in place of Cu, with one Cu vacancy, in the perfect crystal: its lowest form has an atom on another element's site, and might come apart. Such forms weren't sought systematically, so other cells may have one that was missed. The relaxed hops of its routes don't pass that form, so its barriers assume equilibrium between the forms, and leaving it may take more.", "For Sn in place of Cu, with one Cu vacancy, in the perfect crystal: its route in any direction passes a form with an atom on another element's site, and such routes weren't sought systematically."]}, "run_times": ["search for forms and paths on the learned potential PET-MAD, 2 runs (137 atoms): 19 to 8,723 s each on 16 vCPUs (AMD EPYC, AMD EPYC 9755).", "r²SCAN relaxations of forms, paths and saddles in the DFT code, 14 runs (137 atoms): 18 to 257 s each on one H100.", "force constants on the learned potential PET-MAD, from which DFT's optimiser starts, 12 runs (137 atoms): 47 to 192 s each on 8 vCPUs (AMD EPYC, AMD EPYC 9755, Intel Xeon).", "search for forms and paths on the learned potential PET-MAD, 13 runs (95 to 137 atoms): 2 to 1,321 s each on 8 vCPUs (AMD EPYC, AMD EPYC 9755, Intel Xeon).", "r²SCAN single point, with a search for lower electronic states, in the DFT code, 8 runs (137 atoms): 28 to 38 s each on one H100.", "PBEsol stresses of the perfect crystal, for its lattice, in the DFT code (6 atoms): 51 s on 16 vCPUs (AMD EPYC).", "PBEsol single point, with a search for lower electronic states, in the DFT code, 2 runs (137 atoms): 15 to 17 s each on one H100.", "RPBE stresses of the perfect crystal, for its lattice, in the DFT code (6 atoms): 49 s on 16 vCPUs (AMD EPYC).", "RPBE single point, with a search for lower electronic states, in the DFT code, 3 runs (137 to 138 atoms): 16 to 18 s each on one H100.", "r²SCAN single point, with a search for lower electronic states, in the DFT code (138 atoms): 25 s on one H200.", "PBEsol single point, with a search for lower electronic states, in the DFT code (138 atoms): 15 s on one H200.", "r²SCAN relaxations of forms, paths and saddles in the DFT code, 15 runs (95 atoms): 162 to 547 s each on 8 vCPUs (AMD EPYC 9755).", "r²SCAN single point, with a search for lower electronic states, in the DFT code, 7 runs (95 to 96 atoms): 247 to 515 s each on 8 vCPUs (AMD EPYC, AMD EPYC 9755).", "PBEsol single point, with a search for lower electronic states, in the DFT code, 3 runs (95 to 96 atoms): 115 to 174 s each on 8 vCPUs (AMD EPYC, AMD EPYC 9755).", "RPBE single point, with a search for lower electronic states, in the DFT code, 3 runs (95 to 96 atoms): 129 to 351 s each on 8 vCPUs (AMD EPYC, AMD EPYC 9755)."]}